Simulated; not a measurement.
{"interface": "coincidence interface of Ir(111) with N-terminated WC-type TaN(0001)", "series": ["Clean interfaces of Ir(111) with liners and caps", "Clean interfaces of conductors with N-terminated WC-type TaN(0001)"], "method": "Plane-wave PAW r²SCAN in our DFT code, at 0 K, with a smooth cutoff centred on 570 eV. The cell is a superlattice of 184 atoms and 102 Å², with no vacuum. The wire, Ir, has its own lattice, and its partner is strained to fit. The atoms and the period were relaxed with 3×3 k-points in the plane and 0.25 eV of Gaussian smearing. The works are from single points with 4×4 k-points and 0.2 eV, extrapolated to no smearing, each with a search for lower electronic states, magnetic ones included. The superlattice's k-points are staggered along z on purpose, for which our DFT code can warn of an asymmetric mesh. A parted cell has 13 Å of vacuum and a dipole correction, and was shaken and relaxed, with the atoms at the superlattice's second interface held. No reconstruction of a bare face was searched for. r²SCAN+rVV10, PBEsol and RPBE are single points on those structures, scaled to their own volumes of Ir.", "search": "The learned potentials PET-MAD-XS and PET-MAD proposed forms of a slab, in two independent searches. They made 98 relaxations and 112 short anneals, over translations of one crystal and over the number of Ir atoms at the interface. DFT's low forms then had 16 anneals of 20 ps on another learned potential. The orientation and the partner's termination were chosen, and not searched. The interface was kept sharp, so mixing and reaction weren't tried. r²SCAN relaxed 22 of the forms. The lowest (on the finer mesh, where several were close), or a more symmetric one within 0.03 eV of it, was closed into the superlattice, whose second interface is as cut. That was relaxed again when shaken, and with the potential's likeliest vacancies and extra Ir atoms. Nothing there was over 0.05 eV lower.", "known_errors": "On the same structures of nine interfaces with small repeats and no magnetic metal, two of them with compound wires, VASP's r²SCAN (with rVV10 for one), on other k-points, gave works of separation within 0.05 J/m², and within 1.4%, of our DFT code's. In 12 interfaces with elemental wires that were drawn at random, and in five on SiO2, further anneals of twice the length, from another seed, found no form over 0.05 eV lower. No conductor's thickness was tested. A real liner is often amorphous, off its formula, oxidised or mixed with the wire, and a small cell has no widely spaced misfit dislocations.", "lab_check": "This sort missed its lab check, of works of adhesion. Differences between pairs were off by 1.35 J/m², or 143% of their measured size. Ours was the weakest of the one to three interfaces that we calculated for a pair. Those are at 0 K, and their bare faces can be far more reactive than real ones, while most measurements were made hot.", "doubts": ["Some of these results are doubtful; see the notes after them."], "works": {"about": "The work of adhesion parts the two materials, and leaves a perfect face of Ir, for which any atoms come from or go to its bulk. Where the interface had moved the partner's atoms far, its face was also relaxed as cut, and the lower one counts. The work of separation leaves each face with the atoms that it had at the interface, in the nearest minimum, which needn't be their lowest. The last work parts the wire itself, and leaves its 13 nearest atoms in the cell on the partner, in the nearest minimum.", "work_of_parting_within_the_wire_J_m2": {"r²SCAN": 4.73, "r²SCAN+rVV10": 5.55, "PBEsol": 5.14, "RPBE": 3.92}, "weaker_cut_by_the_works_of_separation_and_of_parting": {"between the materials": ["r²SCAN", "r²SCAN+rVV10", "PBEsol", "RPBE"]}}, "r²SCAN": {"surface_cells_of_wire_and_partner": [16, 13], "angle_between_their_shortest_lattice_vectors_deg": 13.9, "wire_strain_percent": 0, "partner_principal_strains_percent": [2.7, 2.7], "wire_thickness_A": 12.8, "partner_thickness_A": 10.0, "wire_atoms_in_a_full_layer": 16, "wire_atoms_added_at_the_interface": -3, "wires_outer_layers": [{"atoms": 13, "spacing_from_the_partners_first_layer_A": 1.84}], "pairs_across_the_interface": {"Ir-N": {"shortest_A": 1.97, "within_2.54_A": {"pairs_per_nm2": 12.7, "mean_A": 1.99}}, "Ir-Ta": {"shortest_A": 3.02, "within_3.73_A": {"pairs_per_nm2": 28.3, "mean_A": 3.42}}}, "layers": {"the wire's first layer": {"Ir": {"atoms": 13, "bader_charge_e": 0.28, "range_of_heights_A": 0.12}}, "the partner's first layer": {"N": {"atoms": 13, "bader_charge_e": -1.41, "range_of_heights_A": 0.19}}, "the wire's middle": {"Ir": {"atoms": 32, "bader_charge_e": 0.0}}, "the partner's middle": {"N": {"atoms": 26, "bader_charge_e": -1.68}, "Ta": {"atoms": 13, "bader_charge_e": 1.72}}}, "work_functions_of_the_bare_faces_eV": {"wire": 5.54, "partner, as strained": 6.27}, "with_more_or_fewer_of_the_wires_atoms": {"about": "These are on the relaxations' mesh, with atoms taken from or given to bulk Ir. The search's slabs have only about 8 Å of the wire, with a free face, and could slide and rebuild. The defects began in the wire's first two layers, and were relaxed with the period and the second interface held, so the two can differ.", "lowest_formation_energy_found_in_the_superlattice_eV": {"vacancy": 0.72, "extra atom": 0.19}, "lowest_slab_found_by_atoms_added_eV": {"-4": 2.36, "-3": 0.01, "-2": 0.0, "-1": 0.27, "0": 0.8}}}, "structure": {"about": "The superlattice's repeat, relaxed in r²SCAN, in Å. The interface is at z = 11.42, with the wire below it, and x is the wire's [-101].", "cell": [[10.875, 0.0, 0.0], [-5.437, 9.418, 0.0], [-0.442, 0.39, 22.833]], "atoms": ["Ir -1.246 8.752 1.644", "Ir 6.936 4.039 1.653", "Ir 5.601 1.658 1.658", "Ir 5.537 6.364 1.664", "Ir -2.610 6.415 1.665", "Ir 4.221 3.994 1.666", "Ir 2.838 6.351 1.667", "Ir 0.106 6.414 1.677", "Ir 8.314 1.707 1.677", "Ir 1.499 8.750 1.679", "Ir -1.226 4.089 1.683", "Ir 4.201 8.731 1.684", "Ir -3.999 8.734 1.689", "Ir 1.486 4.050 1.701", "Ir 2.861 1.652 1.710", "Ir 0.118 1.695 1.719", "Ir 4.218 0.888 3.878", "Ir 2.850 7.953 3.878", "Ir 2.854 3.233 3.883", "Ir 5.571 3.240 3.883", "Ir 6.912 5.603 3.883", "Ir 6.928 0.894 3.885", "Ir 8.276 3.259 3.885", "Ir 4.200 5.587 3.886", "Ir -2.588 7.965 3.889", "Ir 5.548 7.950 3.900", "Ir -1.244 5.619 3.902", "Ir 0.119 3.269 3.905", "Ir 1.493 5.595 3.907", "Ir 9.632 0.904 3.908", "Ir 0.139 7.967 3.909", "Ir 1.485 0.902 3.918", "Ir -3.947 7.177 6.099", "Ir 0.127 0.117 6.101", "Ir 4.206 7.162 6.105", "Ir 2.855 0.116 6.106", "Ir -1.229 7.183 6.110", "Ir 5.562 4.806 6.117", "Ir 1.487 7.170 6.118", "Ir 2.844 9.514 6.118", "Ir 4.208 2.464 6.121", "Ir 6.922 2.466 6.122", "Ir -1.243 2.476 6.123", "Ir -2.603 4.825 6.123", "Ir 0.120 4.833 6.124", "Ir 2.836 4.816 6.127", "Ir 1.478 2.476 6.128", "Ir 5.578 0.107 6.128", "Ir -3.938 8.767 8.297", "Ir 4.220 8.708 8.301", "Ir 0.076 1.697 8.319", "Ir 5.580 6.347 8.322", "Ir 2.841 1.704 8.331", "Ir 0.146 6.401 8.332", "Ir -1.188 8.780 8.333", "Ir -2.550 6.442 8.334", "Ir 8.240 1.661 8.336", "Ir 6.896 4.028 8.341", "Ir 4.182 4.002 8.347", "Ir 5.579 1.672 8.353", "Ir 2.838 6.339 8.355", "Ir 1.435 4.052 8.362", "Ir -1.288 4.088 8.369", "Ir 1.498 8.668 8.383", "Ir -2.522 8.094 10.444", "Ir 5.643 7.928 10.450", "Ir 1.426 0.947 10.455", "Ir 9.581 0.808 10.468", "Ir 2.988 7.779 10.481", "Ir -0.101 3.263 10.498", "Ir 4.208 1.079 10.501", "Ir 4.400 5.411 10.514", "Ir -1.014 5.894 10.520", "Ir 2.657 3.324 10.526", "Ir 7.112 5.639 10.527", "Ir 7.997 3.106 10.534", "Ir 6.873 0.658 10.559", "N -0.003 6.261 12.233", "N 0.892 9.211 12.279", "N 7.140 2.682 12.291", "N 4.249 1.924 12.297", "N 5.020 4.808 12.300", "N 2.147 4.061 12.301", "N 2.914 7.076 12.318", "N -2.945 5.538 12.341", "N -2.126 8.404 12.364", "N -0.715 3.305 12.379", "N 9.290 0.511 12.415", "N 5.852 7.781 12.417", "N 1.296 1.156 12.420", "Ta 1.236 7.485 13.433", "Ta 0.464 4.602 13.444", "Ta 3.359 5.332 13.446", "Ta -0.806 9.641 13.447", "Ta -1.644 6.718 13.463", "Ta 5.473 3.135 13.470", "Ta 6.268 6.015 13.474", "Ta 2.571 2.406 13.477", "Ta 8.409 3.840 13.480", "Ta 7.550 0.975 13.483", "Ta 4.181 8.203 13.526", "Ta -3.729 8.914 13.543", "Ta -0.377 1.685 13.558", "N 0.025 6.260 14.943", "N 2.123 4.109 14.947", "N 5.043 4.830 14.948", "N 0.848 9.166 14.953", "N 4.211 1.922 14.955", "N -2.896 5.523 14.957", "N 7.137 2.640 14.959", "N 2.940 6.999 14.966", "N -2.060 8.432 14.975", "N -0.809 3.363 14.987", "N 5.874 7.713 14.993", "N 1.292 1.199 15.006", "N 9.215 0.473 15.008", "Ta 5.460 3.128 16.347", "Ta 3.364 5.308 16.351", "Ta 6.298 6.025 16.352", "Ta -1.643 6.745 16.355", "Ta 0.443 4.576 16.357", "Ta 8.393 3.844 16.362", "Ta -0.810 9.648 16.363", "Ta 1.275 7.476 16.363", "Ta 2.538 2.410 16.368", "Ta -3.731 8.923 16.384", "Ta 7.550 0.950 16.384", "Ta 4.201 8.200 16.389", "Ta -0.389 1.678 16.404", "N 5.031 4.828 17.732", "N -2.897 5.536 17.737", "N 2.104 4.106 17.756", "N 7.130 2.625 17.758", "N 5.887 7.720 17.761", "N -2.046 8.445 17.761", "N 4.205 1.927 17.761", "N 0.030 6.265 17.771", "N -0.811 3.358 17.772", "N 2.935 7.000 17.775", "N 1.293 1.199 17.781", "N 0.859 9.165 17.801", "N 9.233 0.466 17.813", "Ta 6.307 6.026 19.199", "Ta 5.437 3.144 19.211", "Ta 8.373 3.817 19.227", "Ta -1.634 6.714 19.235", "Ta 3.359 5.335 19.235", "Ta 2.518 2.429 19.241", "Ta -3.700 8.926 19.242", "Ta 0.431 4.548 19.250", "Ta -0.823 9.672 19.267", "Ta 4.240 8.224 19.278", "Ta 7.546 0.942 19.285", "Ta -0.363 1.655 19.287", "Ta 1.271 7.481 19.290", "N -2.933 5.482 20.339", "N 5.052 4.891 20.339", "N 6.004 7.678 20.366", "N 7.041 2.669 20.366", "N -2.020 8.349 20.378", "N 3.010 7.044 20.401", "N 4.171 2.059 20.404", "N 2.119 4.188 20.413", "N -0.926 3.288 20.415", "N -0.013 6.172 20.416", "N 1.413 1.151 20.454", "N 0.789 9.212 20.477", "N 9.274 0.473 20.512", "Ir 5.238 0.463 22.201", "Ir -0.283 5.341 22.249", "Ir 3.671 7.456 22.255", "Ir -1.763 7.695 22.265", "Ir 2.414 5.045 22.276", "Ir -0.427 0.524 22.306", "Ir 6.597 2.845 22.310", "Ir 3.841 2.701 22.312", "Ir 2.227 0.540 22.324", "Ir 5.122 5.132 22.324", "Ir -3.023 5.276 22.327", "Ir -4.503 7.576 22.338", "Ir 7.886 0.484 22.339", "Ir -1.568 2.986 22.341", "Ir 1.035 7.580 22.386", "Ir 1.052 2.857 22.463"]}, "notes_on_the_results": {"doubts": ["For the cell that is parted in the wire our DFT code warned of unconfirmed_nonmagnetic_state (in r²SCAN).", "For the parted cell with a perfect face our DFT code warned of unconfirmed_nonmagnetic_state (in r²SCAN and r²SCAN+rVV10)."]}, "run_times": ["search for the interface's forms with the learned potentials PET-MAD-XS and PET-MAD, 2 runs (155 atoms): 956 to 1,307 s each on 16 vCPUs (AMD EPYC).", "r²SCAN relaxation of a bulk crystal, in our DFT code, 2 runs (2 to 4 atoms): 11 to 18 s each on 8 vCPUs (AMD EPYC).", "r²SCAN relaxation, in our DFT code, 14 runs (151 to 155 atoms): 205 to 752 s each on 16 vCPUs (AMD EPYC).", "anneals by molecular dynamics, and relaxations with a learned potential, and not DFT, 4 runs (152 to 155 atoms): 366 to 454 s each on one shared H100.", "r²SCAN relaxation, in our DFT code, 17 runs (152 to 185 atoms): 14 to 39 s each on one H200.", "r²SCAN single point, in our DFT code, 11 runs (152 to 187 atoms): 14 to 371 s each on one H200.", "search for the second interface's translation with the learned potential PET-MAD (184 atoms): 146 s on 8 vCPUs (Intel Xeon).", "search for vacancies and extra atoms with the learned potential PET-MAD (184 atoms): 139 s on 16 vCPUs (AMD EPYC).", "r²SCAN relaxation, in our DFT code, 2 runs (185 to 187 atoms): 21 to 33 s each on one H100.", "r²SCAN single point, in our DFT code, 2 runs (184 to 185 atoms): 17 to 77 s each on one H100.", "r²SCAN+rVV10 relaxation of a bulk crystal, in our DFT code (4 atoms): 14 s on 8 vCPUs (AMD EPYC).", "r²SCAN+rVV10 single point, in our DFT code, 3 runs (184 to 187 atoms): 82 to 450 s each on one H200.", "PBEsol relaxation of a bulk crystal, in our DFT code (4 atoms): 13 s on 8 vCPUs (AMD EPYC).", "PBEsol single point, in our DFT code (184 atoms): 49 s on one H100.", "RPBE relaxation of a bulk crystal, in our DFT code (4 atoms): 10 s on 8 vCPUs (AMD EPYC).", "RPBE single point, in our DFT code (184 atoms): 47 s on one H100.", "r²SCAN+rVV10 single point, in our DFT code (184 atoms): 318 s on one H100.", "PBEsol single point, in our DFT code, 3 runs (184 to 187 atoms): 66 to 71 s each on one H200.", "RPBE single point, in our DFT code, 3 runs (184 to 187 atoms): 71 to 78 s each on one H200."]}